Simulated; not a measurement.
{"material": "P-3m1 SrMg₂Bi₂(10-11) on F-43m SiGe(110)", "family": "junctions of semiconductors and insulators", "design": {"substrate": "SiGe", "film": "SrMg2Bi2", "fit": 1}, "method": "One abrupt interface between two stoichiometric slabs in vacuum, at 0 K, with the film strained to the substrate. Indices are on the axes of each space group's standard setting. Each crystal was relaxed beforehand in r²SCAN+rVV10 in VASP. The learned potential PET-MAD ranked its faces and endings, and with D3 chose the arrangement, and but for magnetic metals and some other magnets set the film's thinning and inner displacements and each slab's far face, which DFT holds as they are. r²SCAN+rVV10 in our DFT code (PAW, 480 eV, dipole correction) relaxed up to 6 Å on each side of the interface, and the same atoms of each slab alone, for up to three pairs of endings. The values are those of the pair with the highest work of separation less the cost of its two cuts, which is the potential's. Band edges are those of the unstrained bulk crystals in HSE06, plus any spin–orbit shift, lined up by the atoms' potentials in each slab's middle, and followed to the interface along any field there. The spin–orbit shifts of SrMg₂Bi₂ are HSE06's own, on that build. They're how far the whole zone's edges move, against the mean potential, when the coupling is turned on. The spin–orbit shifts of SiGe are from r²SCAN in VASP. A bare slab's levels follow its field only until a band edge reaches the Fermi level, but the dipole follows it all the way, as the joined cell's levels do.", "check_against_measurements": {"summary": "The valence offsets were compared with published measurements on 103 pairs, whatever face was measured, and the conduction offsets on 40, many of them derived from measured gaps. They were 0.91 and 0.93 eV off (root mean square). Half of the valence offsets were within 0.38 eV, but 19 missed by over 1 eV, and the worst by 3.9 eV. Sorted afterwards, those with a face that is said to be made neutral by a partly filled plane, or with a warning of a field, did no better than predicting no change, and those with a gap of over 6 eV were about 1.2 eV off. The work and the dipole are unchecked. About a fifth of the library was added after this comparison: most of its magnets, ordered alloys and semimetals, every crystal of over 24 atoms, and those with Pr, Nd or a noble gas.", "properties": {"valence offset": {"bar": "missed, with a mean error in a change of 0.92 eV, against a bar of 0.35 and 1.76 for predicting no change", "least_change_taken_as_resolved": "0.95 eV"}, "conduction offset": {"bar": "missed, with a mean error in a change of 0.70 eV, against a bar of 0.35 and 1.42 for predicting no change", "least_change_taken_as_resolved": "0.95 eV"}}}, "known_limit": "Our DFT code often warns that a k-mesh, which is shifted off Γ, lacks the crystal's symmetry. For 107 bulk crystals with that warning, the HSE06 gaps were within 0.1 eV of VASP's. Its effect on the slabs is untested.", "warnings": ["Nothing tests how far the two crystals would react in time, or whether this interface could be grown. Other faces, endings or oxygen contents can give very different values."], "caution": "Some of these results are doubtful; see the notes after them.", "substrate": {"formula": "SiGe", "space_group": "F-43m", "lattice_lengths_A": [5.53, 5.53, 5.53], "face": "(110)", "cells_in_the_ending": 1, "outer_planes_before_relaxing": "SiGe, SiGe at 2.0 Å", "on_the_relaxed_bare_face": "each element's outermost atom lies at a depth of 0.0 Å for Ge and 0.8 Å for Si", "hse06_gap_eV": 1.01, "r2scan_rvv10_gap_without_spin_orbit_coupling_eV": 0.72, "spin_orbit_coupling_included": true, "bare_ionisation_energy_eV": 5.16, "bare_electron_affinity_eV": 4.15}, "film": {"formula": "SrMg2Bi2", "space_group": "P-3m1", "lattice_lengths_A": [4.796, 4.796, 7.939], "face": "(10-11)", "cells_in_the_ending": 1, "outer_planes_before_relaxing": "Mg, SrBi at 0.9 Å, Bi at 1.4 Å, Mg at 2.1 Å", "on_the_relaxed_bare_face": "each element's outermost atom lies at a depth of 0.0 Å for Mg, 0.3 Å for Bi and 0.8 Å for Sr", "note": "The lattice lengths are the unstrained crystal's, and the bare levels the strained film's.", "hse06_gap_eV": 0.48, "r2scan_rvv10_gap_without_spin_orbit_coupling_eV": 1.14, "spin_orbit_coupling_included": true, "bare_ionisation_energy_eV": 3.32, "bare_electron_affinity_eV": 2.84}, "fit": "2 cells of SrMg₂Bi₂(10-11) on 4 of SiGe(110), with [1-210] along [1-1-1], in 86.5 Å² and 164 atoms; the film is strained by +4.9% and −4.0% in the plane and +0.2% along its normal", "values": {"valence_offset_eV": 0.38, "conduction_offset_eV": -0.15, "work_of_separation_J_per_m2": 0.87, "shortest_distance_across_A": 2.58, "interface_dipole_eV": -1.39, "alignment": "between types I and II, as the two conduction edges are nearly level"}, "standard_errors": {}, "definitions": {"valence_offset_eV": "The film's valence edge less the substrate's.", "conduction_offset_eV": "The film's conduction edge less the substrate's.", "work_of_separation_J_per_m2": "The energy to part the interface into two relaxed slabs, with the film still strained.", "shortest_distance_across_A": "The shortest distance between an atom of the substrate and one of the film.", "interface_dipole_eV": "How far joining raises the film's levels against the substrate's, from where a common vacuum level puts them."}, "search": ["the learned potential PET-MAD, with D3's dispersion, relaxed 32 placings, and has a work of separation of 0.97 J/m² for this one", "SiGe ends, before relaxing and in one cell of its face, in SiGe, SiGe at 2.0 Å", "SrMg₂Bi₂ ends, before relaxing and in one cell of its face, in Mg, SrBi at 0.9 Å, Bi at 1.4 Å, Mg at 2.1 Å", "the far face of SiGe, away from the interface, is capped with hydrogen, which the count of atoms includes"], "other_endings": [], "bonding": "shortest distance across 2.58 Å (Mg–Ge, the film's atom first); contacts within 1.17 times their covalent radii and 0.7 Å of both atoms' shortest: Mg–Ge 2.3 per nm² at 2.58–2.72 Å, Mg–Si 2.3 per nm² at 2.63–2.76 Å, Bi–Si 2.3 per nm² at 2.72–2.86 Å, Bi–Ge 1.2 per nm² at 2.81 Å, Sr–Si 1.2 per nm² at 3.13 Å, Sr–Ge 2.3 per nm² at 3.19–3.36 Å", "structure": {"cell_A": [[7.821, 5.53, 0.0], [-7.821, 5.53, 0.0], [0.0, 0.0, 60.48]], "symbols": "Ge Si Ge Si Ge Si Ge Si Ge Si Ge Si Ge Si Ge Si Ge Si Ge Si Ge Si Ge Si H H Ge Si Ge Si Ge Si Ge Si Ge Si Ge Si Ge Si Ge Si Ge Si Ge Si Ge Si Ge Si H H Ge Si Ge Si Ge Si Ge Si Ge Si Ge Si Ge Si Ge Si Ge Si Ge Si Ge Si Ge Si H H Ge Si Ge Si Ge Si Ge Si Ge Si Ge Si Ge Si Ge Si Ge Si Ge Si Ge Si Ge Si H H Mg Bi Sr Bi Mg Mg Bi Sr Bi Mg Mg Bi Sr Bi Mg Mg Bi Sr Bi Mg Mg Bi Sr Bi Mg Mg Bi Sr Bi Mg Mg Bi Sr Bi Mg Mg Bi Sr Bi Mg Mg Bi Sr Bi Mg Mg Bi Sr Bi Mg Mg Bi Sr Bi Mg Mg Bi Sr Bi Mg", "substrate_atoms": 104, "positions_from_the_learned_potential_A": [[-1.95, 8.28, 9.13], [0.01, 6.93, 9.11], [-3.9, 5.53, 11.05], [5.87, 4.15, 11.05], [-1.95, 8.3, 13.0], [-3.91, 6.91, 13.0], [-3.91, 5.53, 14.95], [-1.96, 9.68, 14.95], [-1.96, 8.3, 16.91], [-3.91, 6.91, 16.91], [3.91, 5.53, 18.87], [5.87, 4.15, 18.87], [-1.96, 8.3, 20.82], [-3.91, 6.91, 20.82], [-3.91, 5.53, 22.78], [5.87, 4.15, 22.78], [-1.96, 8.3, 24.73], [-3.91, 6.91, 24.73], [-3.89, 5.53, 26.69], [-1.95, 9.63, 26.76], [-1.98, 8.33, 28.85], [-3.91, 6.91, 28.65], [-3.99, 5.72, 30.7], [5.83, 4.38, 30.81], [-1.95, 9.17, 7.87], [0.01, 6.05, 7.9], [1.96, 2.75, 9.13], [-3.9, 6.93, 9.11], [-7.81, 5.53, 11.05], [1.96, 4.15, 11.05], [1.96, 2.77, 13.0], [0.0, 1.38, 13.0], [0.0, 0.0, 14.95], [1.96, 4.15, 14.95], [1.96, 2.77, 16.91], [-0.0, 1.38, 16.91], [-0.0, 5.53, 18.87], [1.96, 4.15, 18.87], [1.96, 2.77, 20.82], [0.0, 1.38, 20.82], [0.0, 0.0, 22.78], [1.96, 4.15, 22.78], [1.96, 2.77, 24.73], [0.0, 1.38, 24.73], [-0.02, 11.04, 26.66], [1.94, 4.17, 26.66], [1.94, 2.73, 28.53], [-0.0, 1.33, 28.63], [0.09, 0.07, 30.65], [1.99, 3.96, 30.55], [1.96, 3.64, 7.87], [-3.9, 6.05, 7.9], [1.96, 8.28, 9.13], [3.92, 6.93, 9.11], [0.01, 5.53, 11.05], [-5.86, 4.15, 11.05], [1.96, 8.3, 13.0], [0.0, 6.91, 13.0], [0.0, 5.53, 14.95], [1.96, 9.68, 14.95], [1.96, 8.3, 16.91], [0.0, 6.91, 16.91], [-0.0, 11.06, 18.87], [1.96, 9.68, 18.87], [1.96, 8.3, 20.82], [0.0, 6.91, 20.82], [0.0, 5.53, 22.78], [1.96, 9.68, 22.78], [1.96, 8.3, 24.73], [0.0, 6.91, 24.73], [-0.02, 5.57, 26.74], [-5.87, 4.16, 26.67], [1.97, 8.31, 28.61], [-0.01, 6.96, 28.75], [0.08, 5.4, 30.61], [-5.77, 4.11, 30.59], [1.96, 9.17, 7.87], [3.92, 6.05, 7.9], [-1.95, 2.75, 9.13], [0.01, 1.4, 9.11], [3.92, 5.53, 11.05], [-1.95, 4.15, 11.05], [-1.95, 2.77, 13.0], [3.91, 6.91, 13.0], [3.91, 5.53, 14.95], [-1.96, 4.15, 14.95], [-1.96, 2.77, 16.91], [3.91, 6.91, 16.91], [-3.91, 5.53, 18.87], [-1.96, 4.15, 18.87], [-1.96, 2.77, 20.82], [3.91, 6.91, 20.82], [3.91, 5.53, 22.78], [-1.96, 4.15, 22.78], [-1.96, 2.77, 24.73], [3.91, 6.91, 24.73], [3.93, 5.5, 26.64], [-1.95, 4.13, 26.73], [-1.97, 2.73, 28.7], [3.88, 6.87, 28.57], [3.79, 5.54, 30.53], [-2.07, 4.26, 30.63], [-1.95, 3.64, 7.87], [0.01, 0.52, 7.9], [2.18, 4.61, 52.61], [5.05, 4.8, 52.32], [-3.09, 7.08, 51.85], [0.44, 6.63, 51.7], [3.29, 6.89, 50.8], [5.35, 4.56, 49.39], [-3.48, 7.51, 48.53], [0.08, 6.98, 48.22], [3.63, 6.48, 47.93], [2.62, 3.91, 47.14], [-3.15, 7.18, 45.62], [-0.26, 7.37, 44.83], [3.29, 6.87, 44.54], [2.94, 3.61, 44.24], [-1.99, 9.34, 43.45], [0.06, 7.07, 41.94], [2.96, 7.27, 41.14], [2.6, 4.0, 40.85], [-1.67, 9.04, 40.55], [1.23, 9.24, 39.76], [3.28, 6.97, 38.25], [2.26, 4.4, 37.46], [-2.04, 9.41, 37.11], [1.56, 8.9, 36.81], [0.45, 6.34, 36.15], [2.51, 4.19, 34.32], [5.4, 4.31, 33.62], [0.86, 9.56, 33.46], [0.74, 6.26, 33.2], [3.12, 7.49, 32.07], [-1.73, 1.84, 52.61], [1.14, 2.03, 52.32], [0.82, 9.85, 51.85], [-3.47, 3.86, 51.7], [-0.62, 4.12, 50.8], [1.44, 1.8, 49.39], [0.44, 10.28, 48.53], [-3.83, 4.21, 48.22], [-0.28, 3.72, 47.93], [-1.3, 1.15, 47.14], [0.76, 9.94, 45.62], [-4.17, 4.6, 44.83], [-0.62, 4.11, 44.54], [-0.97, 0.85, 44.24], [-5.9, 6.57, 43.45], [-3.85, 4.31, 41.94], [-0.96, 4.5, 41.14], [-1.31, 1.24, 40.85], [-5.58, 6.28, 40.55], [-2.69, 6.47, 39.76], [-0.63, 4.21, 38.25], [-1.65, 1.63, 37.46], [-5.9, 6.64, 37.36], [-2.39, 6.14, 36.88], [-3.38, 3.6, 36.01], [-1.01, 1.21, 34.65], [1.89, 1.43, 34.24], [-2.68, 6.56, 33.44], [-2.36, 3.21, 33.12], [0.49, 2.34, 32.03]], "relaxed_positions_A": [[-1.95, 8.28, 9.13], [0.01, 6.93, 9.11], [-3.9, 5.53, 11.05], [5.87, 4.15, 11.05], [-1.95, 8.3, 13.0], [-3.91, 6.91, 13.0], [-3.91, 5.53, 14.95], [-1.96, 9.68, 14.95], [-1.96, 8.3, 16.91], [-3.91, 6.91, 16.91], [3.91, 5.53, 18.87], [5.87, 4.15, 18.87], [-1.96, 8.3, 20.82], [-3.91, 6.91, 20.82], [-3.91, 5.53, 22.78], [5.87, 4.15, 22.78], [-1.96, 8.3, 24.73], [-3.91, 6.91, 24.73], [-3.89, 5.53, 26.69], [-1.96, 9.66, 26.75], [-1.97, 8.33, 28.8], [-3.9, 6.94, 28.62], [-4.0, 5.7, 30.64], [5.84, 4.34, 30.76], [-1.95, 9.17, 7.87], [0.01, 6.05, 7.9], [1.96, 2.75, 9.13], [-3.9, 6.93, 9.11], [-7.81, 5.53, 11.05], [1.96, 4.15, 11.05], [1.96, 2.77, 13.0], [0.0, 1.38, 13.0], [0.0, 0.0, 14.95], [1.96, 4.15, 14.95], [1.96, 2.77, 16.91], [0.0, 1.38, 16.91], [0.0, 5.53, 18.87], [1.96, 4.15, 18.87], [1.96, 2.77, 20.82], [0.0, 1.38, 20.82], [0.0, 0.0, 22.78], [1.96, 4.15, 22.78], [1.96, 2.77, 24.73], [0.0, 1.38, 24.73], [-0.02, 11.05, 26.66], [1.94, 4.18, 26.65], [1.95, 2.73, 28.52], [0.01, 1.34, 28.63], [0.08, 0.02, 30.62], [1.97, 3.97, 30.54], [1.96, 3.64, 7.87], [-3.9, 6.05, 7.9], [1.96, 8.28, 9.13], [3.92, 6.93, 9.11], [0.01, 5.53, 11.05], [-5.86, 4.15, 11.05], [1.96, 8.3, 13.0], [0.0, 6.91, 13.0], [0.0, 5.53, 14.95], [1.96, 9.68, 14.95], [1.96, 8.3, 16.91], [0.0, 6.91, 16.91], [0.0, 11.06, 18.87], [1.96, 9.68, 18.87], [1.96, 8.3, 20.82], [0.0, 6.91, 20.82], [0.0, 5.53, 22.78], [1.96, 9.68, 22.78], [1.96, 8.3, 24.73], [0.0, 6.91, 24.73], [-0.02, 5.56, 26.73], [-5.87, 4.17, 26.67], [1.96, 8.32, 28.61], [-0.01, 6.96, 28.72], [0.07, 5.42, 30.59], [-5.78, 4.13, 30.6], [1.96, 9.17, 7.87], [3.92, 6.05, 7.9], [-1.95, 2.75, 9.13], [0.01, 1.4, 9.11], [3.92, 5.53, 11.05], [-1.95, 4.15, 11.05], [-1.95, 2.77, 13.0], [3.91, 6.91, 13.0], [3.91, 5.53, 14.95], [-1.96, 4.15, 14.95], [-1.96, 2.77, 16.91], [3.91, 6.91, 16.91], [-3.91, 5.53, 18.87], [-1.96, 4.15, 18.87], [-1.96, 2.77, 20.82], [3.91, 6.91, 20.82], [3.91, 5.53, 22.78], [-1.96, 4.15, 22.78], [-1.96, 2.77, 24.73], [3.91, 6.91, 24.73], [3.92, 5.51, 26.66], [-1.95, 4.13, 26.72], [-1.96, 2.73, 28.71], [3.88, 6.9, 28.6], [3.8, 5.49, 30.54], [-2.06, 4.28, 30.62], [-1.95, 3.64, 7.87], [0.01, 0.52, 7.9], [2.2, 4.53, 52.55], [5.07, 4.72, 52.27], [-3.07, 7.0, 51.8], [0.46, 6.55, 51.65], [3.32, 6.81, 50.75], [5.38, 4.49, 49.34], [-3.45, 7.44, 48.48], [0.1, 6.9, 48.17], [3.65, 6.41, 47.88], [2.64, 3.83, 47.08], [-3.13, 7.1, 45.57], [-0.24, 7.29, 44.78], [3.31, 6.8, 44.48], [2.96, 3.54, 44.19], [-1.97, 9.26, 43.4], [0.08, 7.0, 41.88], [2.98, 7.19, 41.09], [2.62, 3.93, 40.8], [-1.65, 8.96, 40.5], [1.25, 9.16, 39.71], [3.3, 6.9, 38.2], [2.28, 4.32, 37.41], [-2.02, 9.34, 37.07], [1.59, 8.83, 36.78], [0.46, 6.28, 36.11], [2.54, 4.16, 34.25], [5.4, 4.31, 33.58], [0.85, 9.49, 33.48], [0.77, 6.23, 33.19], [3.09, 7.51, 31.98], [-1.71, 1.77, 52.55], [1.16, 1.96, 52.27], [0.85, 9.77, 51.8], [-3.45, 3.79, 51.65], [-0.59, 4.05, 50.75], [1.47, 1.72, 49.34], [0.46, 10.2, 48.48], [-3.81, 4.13, 48.17], [-0.26, 3.64, 47.88], [-1.27, 1.07, 47.08], [0.78, 9.87, 45.57], [-4.15, 4.53, 44.78], [-0.6, 4.03, 44.48], [-0.95, 0.77, 44.19], [-5.88, 6.5, 43.4], [-3.83, 4.23, 41.88], [-0.93, 4.43, 41.09], [-1.29, 1.16, 40.8], [-5.56, 6.2, 40.5], [-2.66, 6.39, 39.71], [-0.61, 4.13, 38.2], [-1.63, 1.56, 37.41], [-5.87, 6.56, 37.28], [-2.37, 6.07, 36.85], [-3.35, 3.54, 35.96], [-0.96, 1.2, 34.59], [1.93, 1.38, 34.12], [-2.64, 6.52, 33.4], [-2.38, 3.16, 33.08], [0.45, 2.36, 31.96]], "largest_force_eV_per_A": 0.031}, "notes_on_the_results": {"warnings": ["Alone, the slab of SiGe has states deep in its gap, as a face that isn't fully reconstructed does. Its bare levels, the dipole and the work may therefore be far from a real surface's, and so may the line-up where the crystals hardly bond.", "The joined cell has next to no gap in r²SCAN, so the offsets depend on how the states there are filled.", "The joined cell has rearranged, moving an atom of Mg in SrMg₂Bi₂ by 1.5 Å, and another search could end elsewhere.", "The comparison with measurements had no search of the whole zone, and took every spin–orbit shift from r²SCAN, so it doesn't test how the edges of SrMg₂Bi₂ are found here."]}, "run_times": ["structure search with the learned potential PET-MAD and D3 (164 atoms): 341 s on 16 vCPUs (AMD EPYC).", "r²SCAN+rVV10 potentials and edges of a bulk crystal in our DFT code, 2 runs (2 to 5 atoms): 3 to 5 s each on 16 vCPUs (AMD EPYC).", "HSE06 band edges of a bulk crystal in our DFT code, 2 runs (2 to 5 atoms): 4 to 10 s each on 16 vCPUs (AMD EPYC).", "r²SCAN+rVV10 relaxation of a slab in our DFT code, 3 runs (60 to 164 atoms): 69 to 324 s each on 16 vCPUs (AMD EPYC, Intel Xeon).", "r²SCAN+rVV10 single point of a slab in our DFT code (164 atoms): 298 s on 60 vCPUs (AMD EPYC).", "r²SCAN+rVV10 single point of a slab in our DFT code, 2 runs (60 to 104 atoms): 64 to 121 s each on 16 vCPUs (AMD EPYC).", "HSE06 band edges of SiGe, at listed points and over the zone, in our DFT code (2 atoms): 6 s on 16 vCPUs (AMD EPYC).", "HSE06 band edges of SrMg₂Bi₂, at listed points and over the zone, in our DFT code (5 atoms): 22 s on 16 vCPUs (Intel Xeon).", "HSE06 band edges of SrMg₂Bi₂ over the zone, without and with spin–orbit coupling, each started from r²SCAN, in our DFT code (5 atoms): 219 s on 16 vCPUs (Intel Xeon)."]}